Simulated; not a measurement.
{"series": "Pairs of Ti on a site of Hf with a defect on a site of Hf in polar Hf0.5Zr0.5O2 with its cations ordered, at the charge -3", "what_changes": "the partner", "about": "These values are gathered from the members' own records, and the series may have further members that aren't given here. A pair of members is compared in the methods that have both. The methods disagree on it if two put it in opposite orders, each by more than any stated margin, and it's otherwise too close to tell if one is within that margin. Signs are counted likewise. A percentage is null where the mean size is within the margin. Agreement between methods doesn't show that they're right.", "quantities": [{"quantity": "the relaxation volume with the Fermi level tied to the valence band's edge, in Å³", "methods_and_checks": ["Plane-wave PAW DFT, from supercells' stresses, with each method on its own lattice. Against measurements, and as a share of their mean size, HSE06 missed the volumes of 12 dopants in Si, Ge, GaAs and diamond by 20% on average, the pressure shifts of 16 levels in Si, Ge, GaAs and InP by 19%, and the traceless dipoles of 6 defects in Si and diamond by 26%, with every clear sign right. Most of those levels' shifts are largely the band's own. No other host was checked, and so no oxide or nitride."], "members": [{"member": "Al on a site of Hf", "note": "In the search this pair lay above its separated parts at every Fermi level, so it isn't bound, and would last only while they can't move.", "HSE06": 3.0, "DD-r²SCAN": 3.3, "r²SCAN": 2.6}, {"member": "Ga on a site of Hf", "note": "In the search this pair lay above its separated parts at every Fermi level, so it isn't bound, and would last only while they can't move.", "HSE06": 4.9, "DD-r²SCAN": 5.1, "r²SCAN": 4.4}, {"member": "La on a site of Hf", "note": "In the search this pair lay above its separated parts at every Fermi level, so it isn't bound, and would last only while they can't move.", "HSE06": 18.4, "DD-r²SCAN": 19.5, "r²SCAN": 18.2}, {"member": "Mg on a site of Hf", "note": "In the search this pair lay above its separated parts at every Fermi level, so it isn't bound, and would last only while they can't move.", "HSE06": 2.9, "DD-r²SCAN": 3.0, "r²SCAN": 2.9}, {"member": "Sr on a site of Hf", "note": "In the search this pair lay above its separated parts at every Fermi level, so it isn't bound, and would last only while they can't move.", "HSE06": 15.6, "DD-r²SCAN": 15.8, "r²SCAN": 15.9}], "agreement": {"margin": 0.7, "all methods": {"on_each_member's_sign": {"agree": 5, "disagree": 0}, "on_each_pair's_order": {"agree": 9, "disagree": 0, "too_close_to_tell": 1}}, "DD-r²SCAN against HSE06": {"on_each_member's_sign": {"agree": 5, "disagree": 0}, "on_each_pair's_order": {"agree": 9, "disagree": 0, "too_close_to_tell": 1}, "mean_difference": 0.38, "mean_absolute_difference_as_percent_of_the_mean_size": 4.2, "mean_absolute_difference_in_changes_between_members_as_percent_of_their_mean_size": 4.8}, "r²SCAN against HSE06": {"on_each_member's_sign": {"agree": 5, "disagree": 0}, "on_each_pair's_order": {"agree": 9, "disagree": 0, "too_close_to_tell": 1}, "mean_difference": -0.16, "mean_absolute_difference_as_percent_of_the_mean_size": 3.1, "mean_absolute_difference_in_changes_between_members_as_percent_of_their_mean_size": 4.6}}}]}